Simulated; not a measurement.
{"formula": "Y2Rh3Si5", "space_group": "Ibam", "property": "orbital make-up of the electronic states", "method": {"name": "r²SCAN, with Löwdin's projections of the states", "program": "our DFT code", "known_error": "In our tests on 61 crystals, our DFT code and VASP agreed within 0.05 eV on a centre and 1 point on a share nine times in ten, but another choice of orbitals often changes a share by 10 to 60% of itself, and typically moves a centre by 0.1 eV, or by 0.3 for an early metal's d and 0.7 for a metal's p."}, "notes": ["Our DFT code projects the states on free atoms' orbitals, made orthogonal by Löwdin's method, and our own script averages over energy, so counts and shares are approximate.", "A shell's centre is the mean energy of the middle 80% of its filled states, over all its element's atoms, and its marks are the means around their 10% and 90% points. Its count includes its share of the bonds, so a formally empty shell has one too.", "Energies are from the Fermi level, and states are counted down to −12 eV, or −17 for Y 4d and Si 3p. A shell may have gaps between its marks, so its centre is a mean and needn't be a level. Weight in a distant band can pull a mark far out, and the centre too.", "Densities of states are of both spins, and are converged to about 5%, except beside narrow peaks and in dips. Those at the Fermi level are averaged over about 0.1 eV, so beside a steep edge they take in its tail.", "The rest of the states lies in shells that aren't named, such as most elements' outer s, or in no orbital, as between the atoms. Most metals' empty p shells aren't projected on, so their neighbours' counts and shares take in part of that weight.", "The d shell of Y is wide enough to take in part of the neighbours' states, so its weight in the filled states and at the Fermi level can be too high."], "values": {"filled_shells": {"Y 4d": {"electrons_per_atom": 2.2, "centre_eV": -2.9, "lower_mark_eV": -8.0, "upper_mark_eV": -0.4}, "Rh 4d": {"electrons_per_atom": 8.4, "centre_eV": -3.48, "lower_mark_eV": -5.7, "upper_mark_eV": -1.5}, "Si 3p": {"electrons_per_atom": 2.8, "centre_eV": -4.01, "lower_mark_eV": -7.9, "upper_mark_eV": -0.9}}, "states_at_the_fermi_level_per_eV_per_atom": 0.38, "mean_states_per_eV_per_atom_in_ranges_from_the_fermi_level": {"−1.5 to 0 eV": 0.44, "−0.3 to 0 eV": 0.42, "0 to 0.3 eV": 0.43, "0 to 1.5 eV": 0.28}, "shares_at_the_fermi_level_percent": {"Si 3p": 33, "Rh 4d": 31, "Y 4d": 25, "the rest": 11}, "states_at_the_fermi_level_per_eV_per_atom_of_its_element": {"Y 4d": 0.48, "Rh 4d": 0.39, "Si 3p": 0.26}}, "structure": {"cell": {"a": 9.85, "b": 11.577, "c": 5.719}, "sites": [["Y", "8j", 0.2311, 0.3685, 0], ["Rh", "4a", 0, 0, 0.25], ["Rh", "8j", 0.1096, 0.6398, 0], ["Si", "4b", 0.5, 0, 0.25], ["Si", "8g", 0, 0.2222, 0.25], ["Si", "8j", 0.1568, 0.1056, 0]], "relaxed_in": "r²SCAN", "starting_structure": "a guess, made by putting other elements into another crystal's structure, and relaxing or resizing it with learned potentials"}, "ground_state": {"method": "r²SCAN", "program": "our DFT code", "energy_above_hull_meV_per_atom": 0, "magnetic_order": "none"}, "notes_on_the_results": {"notes": ["Within 1.5 eV of the Fermi level the density of states, per eV and atom and averaged over about 0.1 eV, is highest (0.51) at −0.80 eV. Within 1.5 eV of the Fermi level it is lowest (0.18) at +0.60 eV."]}, "run_times": {"this_property": ["Our DFT code, r²SCAN single point with density of states (20 atoms, 7×7×7 k-mesh, 13×13×13 k-mesh for the density of states): 71 s on 16 vCPUs (AMD EPYC)."]}}